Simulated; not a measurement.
{"material": "Fm-3m SrO(100) on P6₃/mmc MoTe₂(0001)", "family": "junctions of semiconductors and insulators", "design": {"substrate": "MoTe2", "film": "SrO", "fit": 1}, "method": "One abrupt interface between two stoichiometric slabs in vacuum, at 0 K, with the film strained to the substrate. Indices are on the axes of each space group's standard setting. Each crystal was relaxed beforehand in r²SCAN+rVV10 in VASP. The learned potential PET-MAD ranked its faces and endings, and with D3 chose the arrangement, and but for magnetic metals and some other magnets set the film's thinning and inner displacements and each slab's far face, which DFT holds as they are. r²SCAN+rVV10 in our DFT code (PAW, 480 eV, dipole correction) relaxed up to 6 Å on each side of the interface, and the same atoms of each slab alone, for up to three pairs of endings. The values are those of the pair with the highest work of separation less the cost of its two cuts, which is the potential's less what the bare slabs gain in DFT. Band edges are those of the unstrained bulk crystals in HSE06, plus any spin–orbit shift from r²SCAN in VASP, lined up by the atoms' potentials in each slab's middle, and followed to the interface along any field there.", "check_against_measurements": {"summary": "The valence offsets were compared with published measurements on 103 pairs, whatever face was measured, and the conduction offsets on 40, many of them derived from measured gaps. They were 0.91 and 0.93 eV off (root mean square). Half of the valence offsets were within 0.38 eV, but 19 missed by over 1 eV, and the worst by 3.9 eV. Sorted afterwards, those with a face that is said to be made neutral by a partly filled plane, or with a warning of a field, did no better than predicting no change, and those with a gap of over 6 eV were about 1.2 eV off. The work and the dipole are unchecked. About a fifth of the library was added after this comparison: most of its magnets, ordered alloys and semimetals, every crystal of over 24 atoms, and those with Pr, Nd or a noble gas.", "properties": {"valence offset": {"bar": "missed, with a mean error in a change of 0.92 eV, against a bar of 0.35 and 1.76 for predicting no change", "least_change_taken_as_resolved": "0.95 eV"}, "conduction offset": {"bar": "missed, with a mean error in a change of 0.70 eV, against a bar of 0.35 and 1.42 for predicting no change", "least_change_taken_as_resolved": "0.95 eV"}}}, "known_limit": "Our DFT code often warns that a k-mesh, which is shifted off Γ, lacks the crystal's symmetry. For 107 bulk crystals with that warning, the HSE06 gaps were within 0.1 eV of VASP's. Its effect on the slabs is untested.", "warnings": ["Nothing tests how far the two crystals would react in time, or whether this interface could be grown. Other faces, endings or oxygen contents can give very different values."], "substrate": {"formula": "MoTe2", "space_group": "P6_3/mmc", "lattice_lengths_A": [3.546, 3.546, 14.239], "face": "(0001)", "cells_in_the_ending": 1, "outer_planes_before_relaxing": "Te, Mo at 1.8 Å", "on_the_relaxed_bare_face": "each element's outermost atom lies at a depth of 0.0 Å for Te and 1.8 Å for Mo", "hse06_gap_eV": 1.21, "r2scan_rvv10_gap_without_spin_orbit_coupling_eV": 0.9, "spin_orbit_coupling_included": true, "bare_ionisation_energy_eV": 5.14, "bare_electron_affinity_eV": 3.93}, "film": {"formula": "SrO", "space_group": "Fm-3m", "lattice_lengths_A": [5.149, 5.149, 5.149], "face": "(100)", "cells_in_the_ending": 1, "outer_planes_before_relaxing": "SrO, SrO at 2.6 Å", "on_the_relaxed_bare_face": "each element's outermost atom lies at a depth of 0.0 Å for Sr and 0.1 Å for O", "note": "The lattice lengths are the unstrained crystal's, and the bare levels the strained film's.", "hse06_gap_eV": 4.77, "r2scan_rvv10_gap_without_spin_orbit_coupling_eV": 3.75, "spin_orbit_coupling_included": true, "bare_ionisation_energy_eV": 4.75, "bare_electron_affinity_eV": -0.03}, "fit": "5 cells of SrO(100) on 6 of MoTe₂(0001), with [011] along [11-20], in 65.3 Å² and 142 atoms; the film is strained by +1.2% and −2.6% in the plane and +0.5% along its normal", "values": {"valence_offset_eV": -0.15, "conduction_offset_eV": 3.42, "work_of_separation_J_per_m2": 0.38, "shortest_distance_across_A": 3.48, "interface_dipole_eV": -0.54, "alignment": "straddling (type I), with the lower conduction edge in MoTe₂ and the higher valence edge in MoTe₂"}, "standard_errors": {}, "definitions": {"valence_offset_eV": "The film's valence edge less the substrate's.", "conduction_offset_eV": "The film's conduction edge less the substrate's.", "work_of_separation_J_per_m2": "The energy to part the interface into two relaxed slabs, with the film still strained.", "shortest_distance_across_A": "The shortest distance between an atom of the substrate and one of the film.", "interface_dipole_eV": "How far joining raises the film's levels against the substrate's, from where a common vacuum level puts them."}, "search": ["the learned potential PET-MAD, with D3's dispersion, relaxed 32 placings, and has a work of separation of 0.54 J/m² for this one", "MoTe₂ ends, before relaxing and in one cell of its face, in Te, Mo at 1.8 Å", "SrO ends, before relaxing and in one cell of its face, in SrO, SrO at 2.6 Å"], "other_endings": [], "bonding": "shortest distance across 3.48 Å (Sr–Te, the film's atom first); contacts within 1.17 times their covalent radii and 0.7 Å of both atoms' shortest: Sr–Te 10.7 per nm² at 3.48–3.90 Å", "structure": {"cell_A": [[3.546, 0.0, 0.0], [0.0, 18.425, 0.0], [0.0, 0.0, 57.6]], "symbols": "Te Mo Te Te Mo Te Te Mo Te Te Mo Te Te Mo Te Te Mo Te Te Mo Te Te Mo Te Te Mo Te Te Mo Te Te Mo Te Te Mo Te Te Mo Te Te Mo Te Te Mo Te Te Mo Te Te Mo Te Te Mo Te Te Mo Te Te Mo Te Te Mo Te Te Mo Te Te Mo Te Te Mo Te Sr O Sr O Sr O Sr O Sr O Sr O Sr O Sr O Sr O Sr O Sr O Sr O Sr O Sr O Sr O Sr O Sr O Sr O Sr O Sr O Sr O Sr O Sr O Sr O Sr O Sr O Sr O Sr O Sr O Sr O Sr O Sr O Sr O Sr O Sr O", "substrate_atoms": 72, "positions_from_the_learned_potential_A": [[1.77, 1.02, 6.9], [3.54, 2.05, 8.69], [1.77, 1.02, 10.49], [0.0, 2.05, 13.96], [1.77, 1.02, 15.76], [0.0, 2.05, 17.55], [1.77, 1.02, 21.08], [0.0, 2.05, 22.88], [1.77, 1.02, 24.67], [0.01, 2.05, 28.14], [1.78, 1.03, 29.94], [0.01, 2.05, 31.73], [3.54, 4.09, 6.9], [1.77, 5.12, 8.69], [3.54, 4.09, 10.49], [1.77, 5.12, 13.96], [3.55, 4.09, 15.76], [1.77, 5.12, 17.55], [3.55, 4.09, 21.08], [1.77, 5.12, 22.88], [3.55, 4.09, 24.67], [1.78, 5.12, 28.14], [0.01, 4.1, 29.93], [1.78, 5.1, 31.73], [1.77, 7.17, 6.9], [3.54, 8.19, 8.69], [1.77, 7.16, 10.49], [3.55, 8.19, 13.96], [1.77, 7.17, 15.76], [3.55, 8.19, 17.55], [1.77, 7.17, 21.08], [3.55, 8.19, 22.88], [1.77, 7.17, 24.67], [0.01, 8.19, 28.16], [1.78, 7.16, 29.95], [0.01, 8.17, 31.74], [3.54, 10.24, 6.9], [1.77, 11.26, 8.69], [3.54, 10.24, 10.49], [1.77, 11.26, 13.96], [3.55, 10.24, 15.76], [1.77, 11.26, 17.55], [3.55, 10.24, 21.08], [1.77, 11.26, 22.88], [3.55, 10.24, 24.67], [1.78, 11.26, 28.18], [0.01, 10.23, 29.97], [1.78, 11.25, 31.77], [1.77, 13.31, 6.9], [3.54, 14.33, 8.69], [1.77, 13.31, 10.49], [3.55, 14.33, 13.96], [1.77, 13.31, 15.76], [3.55, 14.33, 17.55], [1.77, 13.31, 21.08], [3.55, 14.33, 22.88], [1.77, 13.31, 24.67], [0.01, 14.33, 28.18], [1.78, 13.3, 29.98], [0.01, 14.34, 31.75], [3.54, 16.38, 6.9], [1.77, 17.4, 8.69], [3.54, 16.38, 10.49], [1.77, 17.4, 13.96], [3.55, 16.38, 15.76], [1.77, 17.4, 17.55], [3.55, 16.38, 21.08], [1.77, 17.4, 22.88], [3.55, 16.38, 24.67], [1.78, 17.4, 28.17], [0.0, 16.39, 29.97], [1.78, 17.43, 31.75], [0.0, 14.37, 50.7], [1.78, 12.53, 50.62], [1.78, 12.53, 48.14], [0.0, 14.38, 48.14], [0.01, 14.38, 45.55], [1.78, 12.53, 45.55], [1.78, 12.53, 42.96], [0.01, 14.38, 42.96], [0.01, 14.38, 40.37], [1.78, 12.53, 40.37], [1.78, 12.52, 37.78], [0.0, 14.38, 37.81], [0.0, 14.38, 35.22], [1.78, 12.54, 35.33], [0.0, 10.69, 50.7], [1.78, 8.84, 50.62], [1.78, 8.85, 48.14], [0.0, 10.69, 48.14], [0.01, 10.69, 45.55], [1.78, 8.85, 45.55], [1.78, 8.85, 42.96], [0.01, 10.69, 42.96], [0.01, 10.69, 40.37], [1.78, 8.85, 40.37], [1.78, 8.85, 37.77], [0.0, 10.69, 37.8], [0.0, 10.69, 35.16], [1.78, 8.85, 35.31], [0.0, 7.0, 50.7], [1.78, 5.16, 50.62], [1.78, 5.16, 48.14], [0.0, 7.01, 48.14], [0.01, 7.01, 45.55], [1.78, 5.16, 45.55], [1.78, 5.16, 42.96], [0.01, 7.01, 42.96], [0.01, 7.01, 40.37], [1.78, 5.16, 40.37], [1.78, 5.16, 37.77], [0.0, 7.01, 37.8], [0.0, 7.01, 35.18], [1.77, 5.16, 35.33], [0.0, 3.32, 50.7], [1.78, 1.47, 50.62], [1.78, 1.48, 48.14], [0.0, 3.32, 48.14], [0.01, 3.32, 45.55], [1.78, 1.48, 45.55], [1.78, 1.48, 42.96], [0.01, 3.32, 42.96], [0.01, 3.32, 40.37], [1.78, 1.48, 40.37], [1.78, 1.48, 37.77], [0.0, 3.32, 37.8], [0.0, 3.32, 35.17], [1.78, 1.47, 35.31], [0.0, 18.06, 50.7], [1.78, 16.21, 50.62], [1.78, 16.22, 48.14], [0.0, 18.06, 48.14], [0.01, 18.06, 45.55], [1.78, 16.22, 45.55], [1.78, 16.22, 42.96], [0.01, 18.06, 42.96], [0.01, 18.06, 40.37], [1.78, 16.22, 40.37], [1.78, 16.22, 37.78], [0.0, 18.06, 37.8], [0.0, 18.06, 35.16], [1.78, 16.21, 35.33]], "relaxed_positions_A": [[1.77, 1.02, 6.9], [3.54, 2.05, 8.69], [1.77, 1.02, 10.49], [0.0, 2.05, 13.96], [1.77, 1.02, 15.76], [0.0, 2.05, 17.55], [1.77, 1.02, 21.08], [0.0, 2.05, 22.88], [1.77, 1.02, 24.67], [0.0, 2.04, 28.17], [1.78, 1.03, 29.96], [0.0, 2.05, 31.75], [3.54, 4.09, 6.9], [1.77, 5.12, 8.69], [3.54, 4.09, 10.49], [1.77, 5.12, 13.96], [3.55, 4.09, 15.76], [1.77, 5.12, 17.55], [3.55, 4.09, 21.08], [1.77, 5.12, 22.88], [3.55, 4.09, 24.67], [1.78, 5.12, 28.16], [0.0, 4.1, 29.95], [1.78, 5.11, 31.75], [1.77, 7.17, 6.9], [3.54, 8.19, 8.69], [1.77, 7.16, 10.49], [3.55, 8.19, 13.96], [1.77, 7.17, 15.76], [3.55, 8.19, 17.55], [1.77, 7.17, 21.08], [3.55, 8.19, 22.88], [1.77, 7.17, 24.67], [0.0, 8.19, 28.17], [1.78, 7.16, 29.95], [0.0, 8.17, 31.75], [3.54, 10.24, 6.9], [1.77, 11.26, 8.69], [3.54, 10.24, 10.49], [1.77, 11.26, 13.96], [3.55, 10.24, 15.76], [1.77, 11.26, 17.55], [3.55, 10.24, 21.08], [1.77, 11.26, 22.88], [3.55, 10.24, 24.67], [1.78, 11.26, 28.19], [0.0, 10.23, 29.98], [1.78, 11.25, 31.78], [1.77, 13.31, 6.9], [3.54, 14.33, 8.69], [1.77, 13.31, 10.49], [3.55, 14.33, 13.96], [1.77, 13.31, 15.76], [3.55, 14.33, 17.55], [1.77, 13.31, 21.08], [3.55, 14.33, 22.88], [1.77, 13.31, 24.67], [0.0, 14.33, 28.2], [1.78, 13.29, 29.99], [0.0, 14.33, 31.76], [3.54, 16.38, 6.9], [1.77, 17.4, 8.69], [3.54, 16.38, 10.49], [1.77, 17.4, 13.96], [3.55, 16.38, 15.76], [1.77, 17.4, 17.55], [3.55, 16.38, 21.08], [1.77, 17.4, 22.88], [3.55, 16.38, 24.67], [1.78, 17.39, 28.19], [0.0, 16.39, 29.99], [1.78, 17.42, 31.78], [0.0, 14.37, 50.67], [1.77, 12.53, 50.6], [1.78, 12.53, 48.11], [0.0, 14.37, 48.11], [0.0, 14.37, 45.52], [1.78, 12.53, 45.52], [1.78, 12.53, 42.94], [0.0, 14.37, 42.94], [0.0, 14.37, 40.35], [1.78, 12.53, 40.35], [1.78, 12.53, 37.77], [0.0, 14.37, 37.77], [0.0, 14.37, 35.24], [1.78, 12.54, 35.29], [0.0, 10.69, 50.67], [1.77, 8.84, 50.6], [1.78, 8.85, 48.11], [0.0, 10.69, 48.11], [0.0, 10.69, 45.52], [1.78, 8.85, 45.52], [1.78, 8.85, 42.94], [0.0, 10.69, 42.94], [0.0, 10.69, 40.35], [1.78, 8.85, 40.35], [1.78, 8.85, 37.76], [0.0, 10.69, 37.74], [0.0, 10.69, 35.19], [1.78, 8.85, 35.28], [0.0, 7.0, 50.67], [1.77, 5.16, 50.6], [1.78, 5.16, 48.11], [0.0, 7.0, 48.11], [0.0, 7.0, 45.52], [1.78, 5.16, 45.52], [1.78, 5.16, 42.94], [0.0, 7.0, 42.94], [0.0, 7.0, 40.35], [1.78, 5.16, 40.35], [1.78, 5.16, 37.77], [0.0, 7.01, 37.75], [0.0, 7.01, 35.21], [1.78, 5.16, 35.29], [0.0, 3.32, 50.67], [1.77, 1.47, 50.6], [1.78, 1.48, 48.11], [0.0, 3.32, 48.11], [0.0, 3.32, 45.52], [1.78, 1.48, 45.52], [1.78, 1.48, 42.94], [0.0, 3.32, 42.94], [0.0, 3.32, 40.35], [1.78, 1.48, 40.35], [1.78, 1.47, 37.76], [0.0, 3.32, 37.75], [0.0, 3.32, 35.2], [1.78, 1.47, 35.28], [0.0, 18.06, 50.67], [1.77, 16.21, 50.6], [1.78, 16.22, 48.11], [0.0, 18.06, 48.11], [0.0, 18.06, 45.52], [1.78, 16.22, 45.52], [1.78, 16.22, 42.94], [0.0, 18.06, 42.94], [0.0, 18.06, 40.35], [1.78, 16.22, 40.35], [1.78, 16.22, 37.77], [0.0, 18.06, 37.74], [0.0, 18.06, 35.19], [1.78, 16.21, 35.29]], "largest_force_eV_per_A": 0.026}, "run_times": ["structure search with the learned potential PET-MAD and D3 (142 atoms): 105 s on 16 vCPUs (AMD EPYC).", "r²SCAN+rVV10 potentials and edges of a bulk crystal in our DFT code, 2 runs (2 to 6 atoms): 4 to 6 s each on 16 vCPUs (AMD EPYC, Intel Xeon).", "HSE06 band edges of a bulk crystal in our DFT code, 2 runs (2 to 6 atoms): 6 to 31 s each on 16 vCPUs (Intel Xeon).", "r²SCAN+rVV10 relaxation of a slab in our DFT code, 3 runs (70 to 142 atoms): 68 to 1,754 s each on 16 vCPUs (AMD EPYC).", "r²SCAN+rVV10 single point of a slab in our DFT code, 3 runs (70 to 142 atoms): 33 to 529 s each on 16 vCPUs (AMD EPYC)."]}